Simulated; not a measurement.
{"formula": "Pt2InGa", "space_group": "P2_1/m", "property": "plasma frequency and Fermi velocity", "method": {"name": "r²SCAN", "program": "The DFT code and BoltzTraP2 26.3.1", "known_error": "In our tests on 28 metals, its plasma frequencies missed the measured ones by 13% in the median and were mostly too high, most of all in the magnets Fe and FeSn, at 1.7 and 2.6 times the measured."}, "notes": ["BoltzTraP2 interpolated the bands from 2874 irreducible k-points. The sums over the Fermi surface are at 300 K, without spin–orbit coupling. The plasma frequency is Drude's, unscreened. All electrons are taken to have one mean free path λ, which isn't calculated. Correlations that make electrons heavier are left out."], "caution": "The crystal's structure or ground state is in some doubt; see the notes after the results.", "structure": {"cell": {"a": 3.912, "b": 5.564, "c": 6.736, "beta": 93.26}, "sites": [["Pt", "4f", 0.2175, 0.0013, 0.2173], ["In", "2e", 0.7372, 0.25, 0.4273], ["Ga", "2e", 0.2967, 0.25, 0.9043]], "relaxed_in": "r²SCAN", "starting_structure": "a guess, made by putting other elements into another crystal's structure, and relaxing or resizing it with learned potentials"}, "values": {"plasma_frequency_eV": 6.11, "rms_fermi_velocity_1e5_m_per_s": 10.0, "resistivity_times_mean_free_path_1e-16_ohm_m2": 14.2, "lowest_plasma_frequency_eV": 4.8, "highest_plasma_frequency_eV": 6.93, "resistivity_times_mean_free_path_along_best_axis_1e-16_ohm_m2": 11.2, "resistivity_times_mean_free_path_along_worst_axis_1e-16_ohm_m2": 21.7}, "ground_state": {"method": "r²SCAN", "program": "dft", "energy_above_hull_meV_per_atom": 0, "magnetic_order": "none"}, "notes_on_the_results": {"notes": ["The plasma frequency is 6.93 eV at 28° from [10−1], 6.40 at 2° from [101] and 4.80 along b, with a root mean square of 6.11. On their own k-mesh, these sums have 0.26 states per eV and atom at the Fermi level.", "The resistivity times λ is 11.2 × 10⁻¹⁶ Ω m² at 28° from [10−1], 13.1 at 2° from [101] and 21.7 along b, with a harmonic mean of 14.2.", "The remaining notes are on the crystal's structure and ground state.", "Learned potentials relaxed some other structures of this formula and put them higher, and DFT didn't calculate them, so one may still be lower."]}, "run_times": {"this_property": ["r²SCAN single point with band energies, 8 runs (8 atoms, 300 k-points): from 9 s (bands at 144 k-points) to 28 s (bands at 1,437 k-points) on 16 vCPUs (AMD EPYC), summing to 2.3 min.", "BoltzTraP2, band interpolation and Boltzmann transport, 4 runs (8 atoms, 5 bands): from 9 s (144 irreducible k-points) to 48 s (2,874 irreducible k-points) on 4 vCPUs (AMD EPYC), summing to 78 s.", "Together these used 41 vCPU-minutes."]}}